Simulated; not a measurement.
{"property": "segregation of a dopant, solute or vacancy to a planar fault", "host": "SiC", "host_structure": "zinc-blende", "fault": "intrinsic stacking fault on (1 1 1)", "guest": "C on a site of Si, neutral", "series": ["Guests on sites of Si at the intrinsic stacking fault on (1 1 1) in zinc-blende SiC"], "definition": "A segregation energy is that of the cell with the guest at a site, less that with it at the reference, 12.9 Å from the fault's middle. A negative one means that the fault binds the guest. The record is for this charge alone, which needn't be the stable one.", "method": "r²SCAN in VASP 6.6.1, with plane waves and PAW, in a fixed periodic cell of 264 sites, in which the faults lie 28 Å apart and the guest 10.7 Å from its images. The learned potential PET-MAD, which knows no charge, relaxed 24 starts, with the guest or its neighbours pushed off each site. r²SCAN relaxed every atom, from each ideal site, shaken and without symmetry. It took the PAW files Si and C, and our own optimiser moved the atoms. Any Bader charges are critic2's, on VASP's grid, and any moments are within the PAW spheres. The plane waves had a cutoff of 500 eV, with Gaussian smearing of 0.01 eV, and energies are taken to zero width. The k-mesh was 2×2×1, shifted off Γ. Each final structure was run with and without spin, unless it had closed shells and a gap of over 0.4 eV, and the lower state kept. HSE06 and PBEsol repeated the main sites as single points on r²SCAN's structures, at 500 and 500 eV. The structures were scaled by 1.001 for PBEsol, which brings the pure host to that functional's own volume. HSE06 began from r²SCAN's spin, at the one k-point (¼, ¼, ¼) and with a coarser grid for the orbitals, and its energies add r²SCAN's change from those to its own mesh and grid. There is no spin–orbit coupling, and no vibration or temperature. Neighbours are listed out to 2.30 Å, or to 1.22 times the nearest one's distance if that is more. The clean fault's and the perfect crystal's values are from smaller cells, with their own meshes and cutoffs.", "known_errors": "No segregation energy has been checked against a measurement. Wider or longer cells moved ten guests' energies by 0.003 eV (3%) on average, and at most by 0.019. A search with about three times the starts, and harder shakes, changed one of 32 cases drawn at random by over 0.01 eV: an interstitial H, by 0.08. None of those guests had a lone pair. Any checks and tests that are quoted were made in another program, our DFT code, on like cells. On 33 cases in semiconductors, the two programs' segregation energies differed on average by 0.005 eV (2%) in r²SCAN and 0.004 (2%) in HSE06, and at most by 0.04 of 1.5 eV.", "segregation_energy_on_the_site_nearest_the_fault's_middle_eV": {"r2SCAN": 0.021, "HSE06": 0.015, "PBEsol": 0.013}, "agreement": "The methods agree on the sign. They span 0.008, or 49% of their mean size.", "lowest_site_near_the_fault": {"height_ang": 2.83, "segregation_energy_eV": {"r2SCAN": -0.014, "HSE06": -0.015, "PBEsol": -0.02}}, "sites": [{"height_ang": 0.32, "segregation_energy_eV": {"r2SCAN": 0.021, "HSE06": 0.015, "PBEsol": 0.013}, "r2SCAN": {"without_the_guest": {"stacking": "hexagonal", "neighbours_ang": "3 C at 1.886, 1 C at 1.891"}, "neighbours_ang": "3 C at 1.677, 1 C at 1.693", "move_off_the_site_ang": 0.0, "bader_charge_e": 0.1, "gap_on_a_mesh_that_misses_the_band_edges_eV": 2.14}}, {"height_ang": -2.21, "segregation_energy_eV": {"r2SCAN": 0.046, "HSE06": 0.043, "PBEsol": 0.046}, "r2SCAN": {"without_the_guest": {"stacking": "hexagonal", "neighbours_ang": "4 C at 1.888"}, "neighbours_ang": "3 C at 1.681, 1 C at 1.697", "move_off_the_site_ang": 0.01, "bader_charge_e": 0.1, "gap_on_a_mesh_that_misses_the_band_edges_eV": 2.15}}, {"height_ang": 2.83, "segregation_energy_eV": {"r2SCAN": -0.014, "HSE06": -0.015, "PBEsol": -0.02}, "r2SCAN": {"without_the_guest": {"stacking": "cubic", "neighbours_ang": "4 C at 1.885"}, "neighbours_ang": "1 C at 1.674, 3 C at 1.679", "move_off_the_site_ang": 0.01, "bader_charge_e": 0.1, "gap_on_a_mesh_that_misses_the_band_edges_eV": 2.14}}, {"height_ang": -4.73, "segregation_energy_eV": {"r2SCAN": 0.009}, "r2SCAN": {"without_the_guest": {"stacking": "cubic", "neighbours_ang": "4 C at 1.885"}, "neighbours_ang": "4 C at 1.682", "move_off_the_site_ang": 0.0, "bader_charge_e": 0.1, "gap_on_a_mesh_that_misses_the_band_edges_eV": 2.17}}, {"height_ang": -12.27, "segregation_energy_eV": {"r2SCAN": 0.0}, "r2SCAN": {"without_the_guest": {"stacking": "cubic", "neighbours_ang": "4 C at 1.885"}, "neighbours_ang": "1 C at 1.678, 3 C at 1.683", "move_off_the_site_ang": 0.0, "bader_charge_e": 0.1, "gap_on_a_mesh_that_misses_the_band_edges_eV": 2.18}}, {"height_ang": 12.89, "role": "the reference", "stands_at_eV": 0.0, "r2SCAN": {"without_the_guest": {"stacking": "cubic", "neighbours_ang": "4 C at 1.885"}, "neighbours_ang": "1 C at 1.678, 3 C at 1.683", "move_off_the_site_ang": 0.0, "bader_charge_e": 0.1, "gap_on_a_mesh_that_misses_the_band_edges_eV": 2.18}}], "change_in_the_fault's_energy_for_each_percent_of_those_sites_mJ_per_m2": {"about": "It's an estimate for dilute guests spread at random, with no segregation. One part sums the energies on the 4 atomic planes of Si nearest the fault, and is uncertain by about 0.4, from the reference alone. The other is from the fault's own stress, as each per cent changes the lattice by −0.155%, taken as alike along all axes.", "r2SCAN": -0.5, "its_parts": {"from_the_sites": 1.2, "from_the_lattice": -1.7}}, "relaxation_volume_at_the_reference_from_the_cell's_pressure_r2SCAN_ang3": -9.6, "clean_fault_r2SCAN": {"energy_mJ_per_m2": 17.3, "expansion_along_the_normal_ang": 0.017, "volume_for_each_site_ang3": 10.32}, "perfect_crystal_r2SCAN": {"space_group": "F-43m (216)", "unstrained_cell_to_which_the_indices_refer": {"a_ang": 4.354, "b_ang": 4.354, "c_ang": 4.354, "alpha": 90.0, "beta": 90.0, "gamma": 90.0}, "bulk_modulus_at_fixed_shape_and_sites_GPa": 228, "unstrained_gap_on_its_own_denser_mesh_eV": 1.73}, "structures_r2SCAN": {"about": "The atoms are those nearest the guest, in Å from it, with z along the fault's normal.", "cell_ang": [[9.236, -5.333, 0.0], [0.0, 10.665, 0.0], [0.0, 0.0, 27.668]], "at_a_height_of_0.32_ang": ["C 0.000 0.000 0.000", "C -1.369 -0.790 -0.561", "C 0.000 1.580 -0.561", "C 1.368 -0.790 -0.561", "C 0.000 0.001 1.693", "Si -1.525 -0.880 2.464", "Si 1.525 -0.880 2.464", "Si 0.000 1.761 2.464", "Si 3.030 0.020 0.011", "Si -1.498 -2.634 0.011", "Si 1.498 -2.634 0.011", "Si 1.532 2.615 0.011", "Si -3.031 0.020 0.011", "Si -1.532 2.615 0.011", "Si -1.505 -0.868 -2.486", "Si 0.000 1.738 -2.485", "Si 1.505 -0.868 -2.486", "C 0.000 0.000 -3.169"], "at_the_reference": ["C 0.000 0.000 0.000", "C 0.000 0.000 1.678", "C 1.374 0.794 -0.560", "C 0.000 -1.587 -0.560", "C -1.374 0.794 -0.561", "Si -1.524 -0.879 2.458", "Si 1.524 -0.879 2.458", "Si 0.000 1.760 2.458", "Si 1.504 0.868 -2.478", "Si 0.000 -1.736 -2.478", "Si -1.504 0.868 -2.478", "Si 1.504 2.632 0.006", "Si 3.031 -0.014 0.007", "Si -1.527 -2.618 0.007", "Si 1.527 -2.618 0.006", "Si -3.031 -0.014 0.006", "Si -1.503 2.632 0.006"]}, "run_times": ["r²SCAN relaxation of the perfect crystal, in VASP (2 atoms): 102 s on 16 vCPUs (AMD EPYC).", "r²SCAN relaxation of a fault, with single points of it and of the perfect crystal, in VASP (22 atoms): 481 s on 32 vCPUs (AMD EPYC).", "a search of a guest's sites and forms on the learned potential PET-MAD (264 atoms): 109 s on 16 vCPUs (Intel Xeon).", "r²SCAN runs of the wide cell without a guest, in VASP, 2 runs (264 atoms): 1,881 to 3,918 s each on 32 vCPUs (AMD EPYC, Intel Xeon).", "r²SCAN relaxation and single point of a guest at one site, in VASP, 6 runs (264 atoms): 3,002 to 4,349 s each on 32 vCPUs (AMD EPYC).", "HSE06 single points on r²SCAN's structures, in VASP, 4 runs (264 atoms): 1,983 to 2,460 s each on 32 vCPUs (AMD EPYC).", "PBEsol search for the perfect crystal's volume, in VASP (2 atoms): 15 s on 16 vCPUs (AMD EPYC).", "PBEsol single points on r²SCAN's structures, in VASP, 4 runs (264 atoms): 363 to 541 s each on 32 vCPUs (AMD EPYC, Intel Xeon)."]}